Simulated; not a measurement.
{"series": "The 180° wall on (010), with the tetragonal pattern reversed and the polar layers in register, which is locally Pbca, moving so that each oxygen stays within its own tetrahedron of cations, in bulk Hf₀.₅Zr₀.₅O₂ (ordered, in planes that alternate along c) that is strained across its polar axis", "what_changes": "the biaxial strain", "about": "These values are gathered from the members' own records, and the series may have further members that aren't given here. A pair of members is compared in the methods that have both. The methods disagree on it if two put it in opposite orders, each by more than any stated margin, and it's otherwise too close to tell if one is within that margin. Signs are counted likewise. A percentage is null where the mean size is within the margin. Agreement between methods doesn't show that they're right.", "quantities": [{"quantity": "the wall's energy, in mJ/m²", "methods_and_checks": ["Plane-wave PAW DFT at 0 K in the DFT code. r²SCAN+rVV10, r²SCAN and PBEsol each have their own structures, and the LDA and HSE06 are single points on the first's, scaled to their own lattices. No directly measured wall energy was found to check these against."], "members": [{"member": "−3%", "r²SCAN+rVV10": -90.6, "r²SCAN": -81.8, "PBEsol": -79.2, "LDA": -84.5, "HSE06": -75.6}, {"member": "−2%", "r²SCAN+rVV10": -69.7, "r²SCAN": -60.6, "PBEsol": -59.7, "LDA": -64.8, "HSE06": -54.3}, {"member": "−1%", "r²SCAN+rVV10": -50.2, "r²SCAN": -40.4, "PBEsol": -41.8, "LDA": -47.8, "HSE06": -33.7}, {"member": "0%", "r²SCAN+rVV10": -30.5, "r²SCAN": -19.1, "PBEsol": -24.1, "LDA": -32.0, "HSE06": -12.2}, {"member": "+1%", "r²SCAN+rVV10": -9.0, "r²SCAN": 5.1, "PBEsol": -4.9, "LDA": -16.6, "HSE06": 12.0}, {"member": "+2%", "r²SCAN+rVV10": 17.3, "r²SCAN": 36.0, "PBEsol": 18.3, "LDA": 0.1, "HSE06": 43.2}], "agreement": {"margin": 2.0, "all methods": {"on_each_member's_sign": {"agree": 4, "disagree": 1, "too_close_to_tell": 1}, "on_each_pair's_order": {"agree": 15, "disagree": 0}}, "r²SCAN against r²SCAN+rVV10": {"on_each_member's_sign": {"agree": 5, "disagree": 1}, "on_each_pair's_order": {"agree": 15, "disagree": 0}, "mean_difference": 12.0, "mean_absolute_difference_as_percent_of_the_mean_size": 26.9, "mean_absolute_difference_in_changes_between_members_as_percent_of_their_mean_size": 8.9}, "PBEsol against r²SCAN+rVV10": {"on_each_member's_sign": {"agree": 6, "disagree": 0}, "on_each_pair's_order": {"agree": 15, "disagree": 0}, "mean_difference": 6.88, "mean_absolute_difference_as_percent_of_the_mean_size": 15.5, "mean_absolute_difference_in_changes_between_members_as_percent_of_their_mean_size": 9.7}, "LDA against r²SCAN+rVV10": {"on_each_member's_sign": {"agree": 5, "disagree": 0, "too_close_to_tell": 1}, "on_each_pair's_order": {"agree": 15, "disagree": 0}, "mean_difference": -2.15, "mean_absolute_difference_as_percent_of_the_mean_size": 14.9, "mean_absolute_difference_in_changes_between_members_as_percent_of_their_mean_size": 21.3}, "HSE06 against r²SCAN+rVV10": {"on_each_member's_sign": {"agree": 5, "disagree": 1}, "on_each_pair's_order": {"agree": 15, "disagree": 0}, "mean_difference": 18.7, "mean_absolute_difference_as_percent_of_the_mean_size": 41.9, "mean_absolute_difference_in_changes_between_members_as_percent_of_their_mean_size": 9.9}}}, {"quantity": "the barrier to one step of the whole wall, in mJ/m²", "methods_and_checks": ["Plane-wave PAW DFT at 0 K in the DFT code. r²SCAN+rVV10, r²SCAN and PBEsol each have their own structures, and the LDA and HSE06 are single points on the first's, scaled to their own lattices. These barriers are for a periodic cell, and none has been checked against a measurement. In AlN eight defects' effects on one changed by 100% of their mean size, on average, in a cell of twice the area."], "members": [{"member": "−3%", "note": "The barrier counts from the wall's own form, and a band can pass a monoclinic layer that lies lower than its images show.", "r²SCAN+rVV10": 423.4, "r²SCAN": 412.8, "PBEsol": 379.9, "LDA": 374.8, "HSE06": 387.0}, {"member": "−2%", "note": "The barrier counts from the wall's own form, and a band can pass a monoclinic layer that lies lower than its images show.", "r²SCAN+rVV10": 460.0, "r²SCAN": 447.3, "PBEsol": 414.9, "LDA": 415.6, "HSE06": 419.3}, {"member": "−1%", "note": "The barrier counts from the wall's own form, and a band can pass a monoclinic layer that lies lower than its images show.", "r²SCAN+rVV10": 501.9, "r²SCAN": 485.9, "PBEsol": 454.8, "LDA": 462.3, "HSE06": 457.1}, {"member": "0%", "note": "The barrier counts from the wall's own form, and a band can pass a monoclinic layer that lies lower than its images show.", "r²SCAN+rVV10": 561.8, "r²SCAN": 527.2, "PBEsol": 514.7, "LDA": 523.6, "HSE06": 516.9}, {"member": "+1%", "note": "The barrier counts from the wall's own form, and a band can pass a monoclinic layer that lies lower than its images show.", "r²SCAN+rVV10": 600.1, "r²SCAN": 567.5, "PBEsol": 551.6, "LDA": 568.8, "HSE06": 553.1}, {"member": "+2%", "note": "The barrier counts from the wall's own form, and a band can pass a monoclinic layer that lies lower than its images show.", "r²SCAN+rVV10": 572.9, "r²SCAN": 499.3, "PBEsol": 517.0, "LDA": 608.5, "HSE06": 477.7}], "agreement": {"margin": 2.0, "all methods": {"on_each_member's_sign": {"agree": 6, "disagree": 0}, "on_each_pair's_order": {"agree": 13, "disagree": 2}}, "r²SCAN against r²SCAN+rVV10": {"on_each_member's_sign": {"agree": 6, "disagree": 0}, "on_each_pair's_order": {"agree": 14, "disagree": 1}, "mean_difference": -30.0, "mean_absolute_difference_as_percent_of_the_mean_size": 5.8, "mean_absolute_difference_in_changes_between_members_as_percent_of_their_mean_size": 31.0}, "PBEsol against r²SCAN+rVV10": {"on_each_member's_sign": {"agree": 6, "disagree": 0}, "on_each_pair's_order": {"agree": 15, "disagree": 0}, "mean_difference": -47.9, "mean_absolute_difference_as_percent_of_the_mean_size": 9.2, "mean_absolute_difference_in_changes_between_members_as_percent_of_their_mean_size": 5.6}, "LDA against r²SCAN+rVV10": {"on_each_member's_sign": {"agree": 6, "disagree": 0}, "on_each_pair's_order": {"agree": 14, "disagree": 1}, "mean_difference": -27.7, "mean_absolute_difference_as_percent_of_the_mean_size": 7.6, "mean_absolute_difference_in_changes_between_members_as_percent_of_their_mean_size": 36.0}, "HSE06 against r²SCAN+rVV10": {"on_each_member's_sign": {"agree": 6, "disagree": 0}, "on_each_pair's_order": {"agree": 14, "disagree": 1}, "mean_difference": -51.5, "mean_absolute_difference_as_percent_of_the_mean_size": 9.9, "mean_absolute_difference_in_changes_between_members_as_percent_of_their_mean_size": 24.4}}}]}